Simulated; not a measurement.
{"material": "I4/mmm Bi₂O₂Se(103) on F-43m AlAs(110)", "family": "junctions of semiconductors and insulators", "design": {"substrate": "AlAs", "film": "Bi2O2Se", "fit": 1}, "method": "One abrupt interface between two stoichiometric slabs in vacuum, at 0 K, with the film strained to the substrate. Indices are on the axes of each space group's standard setting. Each crystal was relaxed beforehand in r²SCAN+rVV10 in VASP. The learned potential PET-MAD ranked its faces and endings, and with D3 chose the arrangement, and but for magnetic metals and some other magnets set the film's thinning and inner displacements and each slab's far face, which DFT holds as they are. r²SCAN+rVV10 in our DFT code (PAW, 480 eV, dipole correction) relaxed up to 6 Å on each side of the interface, and the same atoms of each slab alone, for up to three pairs of endings. The values are those of the pair with the highest work of separation less the cost of its two cuts, which is the potential's less what the bare slabs gain in DFT. Band edges are those of the unstrained bulk crystals in HSE06, plus any spin–orbit shift, lined up by the atoms' potentials in each slab's middle, and followed to the interface along any field there. The spin–orbit shifts of Bi₂O₂Se are HSE06's own, on that build. They're how far the whole zone's edges move, against the mean potential, when the coupling is turned on. The spin–orbit shifts of AlAs are from r²SCAN in VASP.", "check_against_measurements": {"summary": "The valence offsets were compared with published measurements on 103 pairs, whatever face was measured, and the conduction offsets on 40, many of them derived from measured gaps. They were 0.91 and 0.93 eV off (root mean square). Half of the valence offsets were within 0.38 eV, but 19 missed by over 1 eV, and the worst by 3.9 eV. Sorted afterwards, those with a face that is said to be made neutral by a partly filled plane, or with a warning of a field, did no better than predicting no change, and those with a gap of over 6 eV were about 1.2 eV off. The work and the dipole are unchecked. About a fifth of the library was added after this comparison: most of its magnets, ordered alloys and semimetals, every crystal of over 24 atoms, and those with Pr, Nd or a noble gas.", "properties": {"valence offset": {"bar": "missed, with a mean error in a change of 0.92 eV, against a bar of 0.35 and 1.76 for predicting no change", "least_change_taken_as_resolved": "0.95 eV"}, "conduction offset": {"bar": "missed, with a mean error in a change of 0.70 eV, against a bar of 0.35 and 1.42 for predicting no change", "least_change_taken_as_resolved": "0.95 eV"}}}, "known_limit": "Our DFT code often warns that a k-mesh, which is shifted off Γ, lacks the crystal's symmetry. For 107 bulk crystals with that warning, the HSE06 gaps were within 0.1 eV of VASP's. Its effect on the slabs is untested.", "warnings": ["Nothing tests how far the two crystals would react in time, or whether this interface could be grown. Other faces, endings or oxygen contents can give very different values."], "caution": "Some of these results are doubtful; see the notes after them.", "substrate": {"formula": "AlAs", "space_group": "F-43m", "lattice_lengths_A": [5.667, 5.667, 5.667], "face": "(110)", "cells_in_the_ending": 1, "outer_planes_before_relaxing": "AlAs, AlAs at 2.0 Å", "on_the_relaxed_bare_face": "each element's outermost atom lies at a depth of 0.0 Å for As and 0.7 Å for Al", "hse06_gap_eV": 1.98, "r2scan_rvv10_gap_without_spin_orbit_coupling_eV": 1.76, "spin_orbit_coupling_included": true, "bare_ionisation_energy_eV": 5.74, "bare_electron_affinity_eV": 3.76}, "film": {"formula": "Bi2O2Se", "space_group": "I4/mmm", "lattice_lengths_A": [3.884, 3.884, 12.224], "face": "(103)", "cells_in_the_ending": 1, "outer_planes_before_relaxing": "O, BiSe at 0.6 Å, Bi at 0.9 Å, O at 1.4 Å", "on_the_relaxed_bare_face": "each element's outermost atom lies at a depth of 0.0 Å for O, 0.5 Å for Bi and 0.8 Å for Se", "note": "The lattice lengths are the unstrained crystal's, and the bare levels the strained film's.", "hse06_gap_eV": 0.86, "r2scan_rvv10_gap_without_spin_orbit_coupling_eV": 0.85, "spin_orbit_coupling_included": true, "bare_ionisation_energy_eV": 5.45, "bare_electron_affinity_eV": 4.59}, "fit": "2 cells of Bi₂O₂Se(103) on 3 of AlAs(110), with [010] along [1-10], in 68.1 Å² and 134 atoms; the film is strained by +3.2% and +0.7% in the plane and −1.6% along its normal", "values": {"valence_offset_eV": -0.61, "conduction_offset_eV": -1.74, "work_of_separation_J_per_m2": 1.2, "shortest_distance_across_A": 1.73, "interface_dipole_eV": -0.91, "alignment": "staggered (type II), with the lower conduction edge in Bi₂O₂Se and the higher valence edge in AlAs"}, "standard_errors": {}, "definitions": {"valence_offset_eV": "The film's valence edge less the substrate's.", "conduction_offset_eV": "The film's conduction edge less the substrate's.", "work_of_separation_J_per_m2": "The energy to part the interface into two relaxed slabs, with the film still strained.", "shortest_distance_across_A": "The shortest distance between an atom of the substrate and one of the film.", "interface_dipole_eV": "How far joining raises the film's levels against the substrate's, from where a common vacuum level puts them."}, "search": ["the learned potential PET-MAD, with D3's dispersion, relaxed 32 placings, and has a work of separation of 1.21 J/m² for this one", "AlAs ends, before relaxing and in one cell of its face, in AlAs, AlAs at 2.0 Å", "Bi₂O₂Se ends, before relaxing and in one cell of its face, in O, BiSe at 0.6 Å, Bi at 0.9 Å, O at 1.4 Å"], "other_endings": [], "bonding": "shortest distance across 1.73 Å (O–Al, the film's atom first); contacts within 1.17 times their covalent radii and 0.7 Å of both atoms' shortest: O–Al 2.9 per nm² at 1.73–1.83 Å, Se–Al 1.5 per nm² at 2.49 Å, Bi–As 2.9 per nm² at 2.93–3.00 Å", "structure": {"cell_A": [[4.007, 0.0, 0.0], [0.0, 17.002, 0.0], [0.0, 0.0, 53.76]], "symbols": "Al As Al As Al As Al As Al As Al As Al As Al As Al As Al As Al As Al As Al As Al As Al As Al As Al As Al As Al As Al As Al As Al As Al As Al As Al As Al As Al As O Bi Se Bi O O Bi Se Bi O O Bi Se Bi O O Bi Se Bi O O Bi Se Bi O O Bi Se Bi O O Bi Se Bi O O Bi Se Bi O O Bi Se Bi O O Bi Se Bi O O Bi Se Bi O O Bi Se Bi O O Bi Se Bi O O Bi Se Bi O O Bi Se Bi O O Bi Se Bi O", "substrate_atoms": 54, "positions_from_the_learned_potential_A": [[4.0, 16.57, 8.06], [2.0, 4.08, 7.38], [2.0, 2.85, 9.5], [4.01, 1.43, 9.62], [0.0, 16.99, 11.62], [2.0, 4.22, 11.58], [2.0, 2.83, 13.6], [0.0, 1.42, 13.6], [0.0, 0.0, 15.61], [2.0, 4.25, 15.61], [2.0, 2.83, 17.61], [0.0, 1.42, 17.61], [0.01, 0.03, 19.65], [2.0, 4.24, 19.61], [2.03, 2.89, 21.67], [0.03, 1.5, 21.64], [0.07, 17.0, 23.57], [2.05, 4.17, 23.77], [4.0, 5.24, 8.06], [2.0, 9.75, 7.38], [2.0, 8.52, 9.5], [4.01, 7.09, 9.62], [0.0, 5.65, 11.62], [2.0, 9.89, 11.58], [2.0, 8.5, 13.6], [0.0, 7.08, 13.6], [0.0, 5.67, 15.61], [2.0, 9.92, 15.61], [2.0, 8.5, 17.61], [0.0, 7.08, 17.61], [4.0, 5.63, 19.58], [2.0, 9.89, 19.61], [1.96, 8.39, 21.57], [3.97, 7.0, 21.6], [0.04, 5.6, 23.61], [1.87, 9.77, 23.54], [4.0, 10.91, 8.06], [2.0, 15.41, 7.38], [2.0, 14.18, 9.5], [4.01, 12.76, 9.62], [0.0, 11.32, 11.62], [2.0, 15.56, 11.58], [2.0, 14.17, 13.6], [0.0, 12.75, 13.6], [0.0, 11.33, 15.61], [2.0, 15.58, 15.61], [2.0, 14.17, 17.61], [0.0, 12.75, 17.61], [0.0, 11.31, 19.57], [2.01, 15.6, 19.63], [2.02, 14.18, 21.66], [0.01, 12.77, 21.49], [3.84, 11.15, 23.27], [2.07, 15.62, 23.64], [1.99, 3.77, 46.38], [1.98, 1.64, 45.85], [0.13, 16.01, 45.57], [3.68, 4.7, 45.52], [0.01, 2.46, 45.08], [2.06, 1.25, 43.67], [2.04, 15.98, 43.3], [2.28, 4.74, 43.05], [0.01, 2.06, 42.74], [0.1, 16.88, 42.29], [2.12, 15.52, 40.91], [0.12, 4.78, 40.41], [2.11, 2.06, 40.24], [0.11, 16.41, 40.06], [0.12, 14.15, 39.57], [0.11, 4.32, 38.14], [0.12, 2.08, 37.65], [2.11, 16.36, 37.47], [2.12, 5.21, 37.29], [2.12, 2.95, 36.8], [0.11, 1.62, 35.38], [0.12, 16.38, 34.88], [0.11, 5.16, 34.7], [2.12, 2.52, 34.52], [2.12, 0.25, 34.03], [0.11, 15.92, 32.61], [2.12, 5.18, 32.11], [0.11, 2.46, 31.94], [2.12, 16.82, 31.76], [2.12, 14.55, 31.26], [2.11, 4.81, 29.79], [2.02, 2.5, 29.16], [0.22, 0.07, 28.94], [2.1, 14.02, 29.06], [0.12, 3.49, 28.29], [2.08, 2.09, 26.89], [1.78, 16.61, 26.44], [0.11, 14.35, 26.75], [0.08, 2.85, 26.06], [0.17, 0.74, 25.24], [3.99, 12.28, 46.38], [3.98, 10.14, 45.85], [2.14, 7.51, 45.57], [1.68, 13.2, 45.52], [2.01, 10.96, 45.08], [0.06, 9.75, 43.67], [0.03, 7.48, 43.3], [0.28, 13.24, 43.05], [2.02, 10.56, 42.74], [2.1, 8.38, 42.29], [0.11, 7.02, 40.91], [2.12, 13.28, 40.41], [0.11, 10.56, 40.24], [2.12, 7.91, 40.06], [2.12, 5.65, 39.57], [2.12, 12.82, 38.14], [2.12, 10.58, 37.65], [0.11, 7.86, 37.47], [0.11, 13.72, 37.29], [0.12, 11.45, 36.8], [2.12, 10.12, 35.38], [2.12, 7.88, 34.88], [2.11, 13.66, 34.7], [0.11, 11.02, 34.52], [0.12, 8.75, 34.03], [2.12, 7.42, 32.61], [0.12, 13.68, 32.11], [2.11, 10.97, 31.94], [0.11, 8.32, 31.76], [0.12, 6.05, 31.26], [0.11, 13.18, 29.88], [0.1, 10.93, 29.19], [2.16, 8.19, 29.17], [0.1, 5.71, 29.05], [2.1, 11.89, 28.49], [0.2, 10.39, 26.99], [2.5, 8.78, 26.31], [0.31, 6.76, 25.79], [1.39, 12.05, 25.95], [3.72, 12.13, 24.68]], "relaxed_positions_A": [[4.0, 16.57, 8.06], [2.0, 4.08, 7.38], [2.0, 2.85, 9.5], [4.01, 1.43, 9.62], [0.0, 16.99, 11.62], [2.0, 4.22, 11.58], [2.0, 2.83, 13.6], [0.0, 1.42, 13.6], [0.0, 0.0, 15.61], [2.0, 4.25, 15.61], [2.0, 2.83, 17.61], [0.0, 1.42, 17.61], [0.01, 0.04, 19.65], [2.0, 4.24, 19.61], [2.04, 2.91, 21.68], [0.03, 1.51, 21.65], [0.07, 17.01, 23.57], [2.07, 4.18, 23.8], [4.0, 5.24, 8.06], [2.0, 9.75, 7.38], [2.0, 8.52, 9.5], [4.01, 7.09, 9.62], [0.0, 5.65, 11.62], [2.0, 9.89, 11.58], [2.0, 8.5, 13.6], [0.0, 7.08, 13.6], [0.0, 5.67, 15.61], [2.0, 9.92, 15.61], [2.0, 8.5, 17.61], [0.0, 7.08, 17.61], [4.0, 5.63, 19.59], [2.0, 9.89, 19.62], [1.96, 8.39, 21.58], [3.97, 7.0, 21.62], [0.07, 5.62, 23.63], [1.84, 9.76, 23.57], [4.0, 10.91, 8.06], [2.0, 15.41, 7.38], [2.0, 14.18, 9.5], [4.01, 12.76, 9.62], [0.0, 11.32, 11.62], [2.0, 15.56, 11.58], [2.0, 14.17, 13.6], [0.0, 12.75, 13.6], [0.0, 11.33, 15.61], [2.0, 15.58, 15.61], [2.0, 14.17, 17.61], [0.0, 12.75, 17.61], [0.0, 11.31, 19.57], [2.01, 15.61, 19.64], [2.01, 14.17, 21.65], [0.0, 12.77, 21.5], [3.81, 11.16, 23.3], [2.07, 15.62, 23.65], [1.99, 3.76, 46.41], [1.98, 1.62, 45.89], [0.14, 16.0, 45.61], [3.68, 4.68, 45.56], [0.01, 2.44, 45.11], [2.07, 1.23, 43.71], [2.04, 15.97, 43.34], [2.29, 4.72, 43.08], [0.02, 2.05, 42.78], [0.1, 16.87, 42.33], [2.12, 15.5, 40.95], [0.12, 4.76, 40.45], [2.12, 2.04, 40.28], [0.12, 16.4, 40.1], [0.12, 14.13, 39.6], [0.12, 4.3, 38.18], [0.12, 2.06, 37.68], [2.12, 16.35, 37.51], [2.12, 5.2, 37.33], [2.12, 2.93, 36.83], [0.12, 1.6, 35.41], [0.12, 16.37, 34.91], [0.11, 5.15, 34.74], [2.12, 2.5, 34.56], [2.12, 0.24, 34.07], [0.12, 15.91, 32.64], [2.13, 5.17, 32.15], [0.11, 2.45, 31.97], [2.12, 16.8, 31.79], [2.12, 14.54, 31.3], [2.11, 4.8, 29.83], [1.99, 2.47, 29.16], [0.23, 0.05, 29.01], [2.1, 14.04, 29.09], [0.13, 3.48, 28.3], [2.09, 2.07, 26.9], [1.81, 16.58, 26.41], [0.1, 14.37, 26.77], [0.09, 2.83, 26.07], [0.17, 0.72, 25.25], [4.0, 12.26, 46.41], [3.99, 10.12, 45.89], [2.14, 7.5, 45.61], [1.68, 13.18, 45.56], [2.02, 10.94, 45.11], [0.06, 9.74, 43.71], [0.04, 7.47, 43.34], [0.28, 13.22, 43.08], [2.02, 10.55, 42.78], [2.1, 8.37, 42.33], [0.12, 7.0, 40.95], [2.13, 13.26, 40.45], [0.11, 10.54, 40.28], [2.12, 7.9, 40.1], [2.12, 5.63, 39.6], [2.12, 12.8, 38.18], [2.13, 10.56, 37.68], [0.11, 7.85, 37.51], [0.12, 13.7, 37.33], [0.12, 11.43, 36.83], [2.12, 10.11, 35.41], [2.13, 7.87, 34.91], [2.12, 13.65, 34.74], [0.12, 11.0, 34.56], [0.12, 8.74, 34.07], [2.12, 7.41, 32.64], [0.12, 13.67, 32.15], [2.12, 10.95, 31.97], [0.12, 8.3, 31.79], [0.12, 6.04, 31.3], [0.12, 13.19, 29.91], [0.12, 10.94, 29.18], [2.14, 8.19, 29.22], [0.11, 5.69, 29.09], [2.1, 11.9, 28.48], [0.24, 10.38, 26.98], [2.44, 8.78, 26.34], [0.31, 6.75, 25.83], [1.4, 12.07, 25.94], [3.71, 12.15, 24.71]], "largest_force_eV_per_A": 0.078}, "notes_on_the_results": {"warnings": ["The joined cell has rearranged, moving an atom of O in Bi₂O₂Se by 4.0 Å, and another search could end elsewhere.", "The comparison with measurements had no search of the whole zone, and took every spin–orbit shift from r²SCAN, so it doesn't test how the edges of Bi₂O₂Se are found here."]}, "run_times": ["structure search with the learned potential PET-MAD and D3 (134 atoms): 417 s on 16 vCPUs (AMD EPYC).", "r²SCAN+rVV10 potentials and edges of a bulk crystal in our DFT code, 2 runs (2 to 5 atoms): 4 to 5 s each on 16 vCPUs (AMD EPYC).", "HSE06 band edges of a bulk crystal in our DFT code, 2 runs (2 to 5 atoms): 6 s each on 16 vCPUs (AMD EPYC).", "r²SCAN+rVV10 relaxation of a slab in our DFT code, 3 runs (54 to 134 atoms): 38 to 441 s each on 16 vCPUs (AMD EPYC, Intel Xeon).", "r²SCAN+rVV10 single point of a slab in our DFT code, 3 runs (54 to 134 atoms): 35 to 243 s each on 16 vCPUs (AMD EPYC).", "HSE06 band edges of AlAs, at listed points and over the zone, in our DFT code (2 atoms): 8 s on 16 vCPUs (AMD EPYC).", "HSE06 band edges of Bi₂O₂Se, at listed points and over the zone, in our DFT code (5 atoms): 14 s on 16 vCPUs (AMD EPYC).", "HSE06 band edges of Bi₂O₂Se over the zone, without and with spin–orbit coupling, each started from r²SCAN, in our DFT code (5 atoms): 34 s on 16 vCPUs (Intel Xeon)."]}